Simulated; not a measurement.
{"reaction": "Ru(acac)2(CO)2 + (CH3)3CNH2 → Ru((CH3)3CNH)(acac)(CO)2 + Hacac", "what": "Protolysis in the gas: the (CH3)3CNH of (CH3)3CNH2 takes the place of acac on Ru, and that leaves with its H.", "abbreviations": {"Hacac": "acetylacetone (enol), C5H8O2", "acac": "acetylacetonate, C5H7O2"}, "about": "One reaction of two uncharged molecules in the gas. The first is a precursor for atomic layer or chemical vapour deposition, a fragment of one or the product of its earlier exchanges, and the other a co-reactant, etchant, by-product or radical that it may meet. Such reactions run where doses overlap, and are only analogues of those on a surface. The reaction was listed by rule, so the same pair may react faster in another way, and its molecules may never have been made. Each is taken as a monomer, though some, such as BH3 and many of Al's, dimerise. Formulas show which atoms are joined, and no multiple bonds.", "method": {"program": "PySCF 2.15.1, in Gaussian basis sets with density fitting. Elements beyond Kr have scalar-relativistic core potentials, and lighter ones no relativity.", "search": "The learned potential OrbMol-v2 searched each molecule's shapes, conformers and spins. It sought the path from random guesses with the bonds half made, and by drawing the free molecules together, and followed each saddle down on both sides. Isomers of one complex are taken to interconvert freely.", "structures": "The lowest few forms of each molecule and the lowest path's saddles were relaxed in ωB97X-D3(BJ), in def2-TZVP with def2-SVP on C and H. So were that path's intermediates, and the reactants' complex and the deepest one where the potential binds them by over 34 kJ/mol, in one whole spin. That functional also gave the harmonic vibrations (by finite differences), the dipoles, the Mayer bond orders and the Hirshfeld charges, whose free atoms are spherical, spin-restricted Hartree–Fock ones.", "energies": "Single points on those structures in def2-TZVPD, with no counterpoise correction. ωB97M-V is the main method, and each molecule has the spin that is lowest in it. Open shells are unrestricted, and so is a singlet saddle, pair's complex or molecule with a partly filled d shell, where ωB97X-D3(BJ) finds that lower. Those states were tested for stability only in that functional, from which the others start. The d⁰ molecules of Cr, Ru and Os were tested too, unless a doubt says otherwise, but are taken as open shells only where all four functionals prefer that by 8 kJ/mol or more, since exact exchange favours it. Other singlet molecules are restricted and untested. r²SCAN has no exact exchange, and usually puts barriers too low. Spin–orbit coupling is left out, but for the levels of free O, OH and halogen atoms, which are from separate first-order PBE0 runs in our DFT code.", "thermal_terms": "Ideal gases at 1 bar, of rigid rotors with unscaled harmonic vibrations, each in one conformer. The entropy of modes under about 100 cm⁻¹ is damped by Grimme's formula. All the methods share these terms."}, "known_errors": ["Against measurements on small molecules, ωB97M-V missed three of our five marks. Its reaction enthalpies are off by 7 kJ/mol on average (8%) in 27 cases with no transition metal, which passed, and by 20 (24%) in 14 with one, which missed. Its 16 rates of abstraction are off threefold on average, which passed. Its 12 other rates are off twentyfold, and their changes between like cases by 106%, which missed. The worst are its only two of transition metals: Ti(NMe2)4 with NH3 is ten million times too slow, for no known reason, and Fe(CO)4 with H2, which changes spin, 20,000 times too fast. Its 20 activation energies are off by 7 kJ/mol (42%), which missed. In that order CCSD(T), which lacks that Ti case, is off by 6%, 16%, elevenfold, eightfold and 21%. Four more cases have no calculated rate. Nearly all the rates are of silanes and germanes, and none is of Mo, W, Ru, Rh or Ir, nor of an exchange between centres, a silylation, an addition to an oxo or a transfer of O.", "In 47 random cases with a rate, most of them small, a separate search from other random starts gave one over ten times higher in 1 (2%), by 300,000 times, and over ten times lower in 2.", "DFT refines only the potential's lowest saddle for a stage, unless that fails. "], "molecules": {"Ru(acac)2(CO)2": {"spin": "singlet", "reacting_bonds": ["Ru–O 2.05 Å, order 0.52; summed over that group's 2 donor atoms, 0.96"], "charges_e": ["Ru +0.45"], "dipole_D": 2.99, "symmetry_number": 2}, "(CH3)3CNH2": {"spin": "singlet", "reacting_bonds": ["H–N 1.02 Å, order 0.99"], "dipole_D": 1.29, "symmetry_number": 1}, "Ru((CH3)3CNH)(acac)(CO)2": {"spin": "singlet", "reacting_bonds": ["Ru–N 1.92 Å, order 1.05"], "charges_e": ["Ru +0.44"], "dipole_D": 2.41, "symmetry_number": 1}, "Hacac": {"spin": "singlet", "reacting_bonds": ["H–O 1.01 Å, order 0.86"], "dipole_D": 3.23, "symmetry_number": 1}}, "reaction_enthalpy_at_298_K_kJ_mol": {"ωB97M-V": 136.6, "PW6B95-D3(BJ)": 120.6, "PBE0-D3(BJ)": 110.3, "r²SCAN-D4": 117.0, "range": "26.3 kJ/mol, 22% of their mean size", "signs": "agree"}, "of_which_zero_point_kJ_mol": -1.9, "reaction_entropy_at_298_K_J_mol_K": 20.2, "ωB97M-V_reaction_free_energy_at_1_bar_kJ_mol": {"100 °C": 129.0, "200 °C": 127.0, "300 °C": 125.0, "400 °C": 123.1}, "paths": [{"whole_spin": "singlet", "tries": 76, "path": "The lowest found, which DFT didn't confirm whole, so it has no rate. A lower one may exist.", "stages": [{"unchecked": "On the potential the free products can fall together into the reactants' complex with no barrier. DFT's check of that failed."}], "lowest_complexes_found": [{"what": "the reactants' complex", "enthalpy_over_the_free_reactants_at_298_K_kJ_mol": {"ωB97M-V": -38.3, "PW6B95-D3(BJ)": -34.8, "PBE0-D3(BJ)": -38.1, "r²SCAN-D4": -35.6, "range": "3.5 kJ/mol, 10% of their mean size", "signs": "agree"}, "entropy_at_298_K_J_mol_K": -182.1, "parting": ["Ru–O 2.08 Å, order 0.46; summed over that group's 2 donor atoms, 0.49", "H–N 1.03 Å, order 0.91"], "forming": ["Ru–N 2.09 Å, order 0.57", "H–O 1.76 Å, order 0.10"], "charge_on_the_first_reactants_atoms_e": -0.19}]}], "run_times": ["search over shapes, conformers and spins, with the learned potential OrbMol-v2, 2 runs (33 to 34 atoms): 139 to 311 s each on 16 vCPUs (AMD EPYC, Intel Xeon).", "ωB97X-D3(BJ) relaxations and vibrations, and single points in four functionals, in PySCF, 2 runs (33 to 34 atoms): 7,561 to 8,008 s each on 32 vCPUs (AMD EPYC).", "search over shapes, conformers and spins, with the learned potential OrbMol-v2, 2 runs (15 to 16 atoms): 31 to 67 s each on 4 vCPUs (AMD EPYC).", "ωB97X-D3(BJ) relaxations and vibrations, and single points in four functionals, in PySCF (16 atoms): 340 s on 4 vCPUs (AMD EPYC).", "ωB97X-D3(BJ) relaxations and vibrations, and single points in four functionals, in PySCF (15 atoms): 399 s on 8 vCPUs (AMD EPYC).", "search for a reaction's path, with the learned potential OrbMol-v2 (49 atoms): 3,672 s on 16 vCPUs (AMD EPYC).", "single points along a path in PySCF, with no result as it passed its time limit: 60,004 s on 32 vCPUs (AMD EPYC).", "single points along a path in PySCF, with no result as it passed its time limit: 60,004 s on 60 vCPUs (Intel Xeon).", "ωB97X-D3(BJ) relaxation of a complex, its vibrations, and single points in four functionals, in PySCF (49 atoms): 22,804 s on 32 vCPUs (AMD EPYC)."]}